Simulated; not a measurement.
{"material": "Fd-3m Bi₂Ir₂O₇(100) on Pbca HfO₂(010)", "family": "metals on semiconductors and insulators", "design": {"substrate": "HfO2 Pbca", "film": "Bi2Ir2O7", "fit": 1}, "method": "One abrupt interface between two stoichiometric slabs in vacuum, at 0 K, with the film strained to the substrate. Indices are on the axes of each space group's standard setting. Each crystal was relaxed beforehand in r²SCAN+rVV10 in VASP. The learned potential PET-MAD ranked its faces and endings, and with D3 chose the arrangement, and but for magnetic metals and some other magnets set the film's thinning and inner displacements and each slab's far face, which DFT holds as they are. r²SCAN+rVV10 in our DFT code (PAW, 480 eV, dipole correction) relaxed up to 6 Å on each side of the interface, and the same atoms of each slab alone, for up to three pairs of endings. The values are those of the pair with the highest work of separation less the cost of its two cuts, which is the potential's less what the bare slabs gain in DFT. Band edges are those of the unstrained bulk crystals in HSE06, plus any spin–orbit shift from r²SCAN in VASP, lined up by the atoms' potentials in each slab's middle, and followed to the interface along any field there.", "check_against_measurements": {"summary": "The barriers were compared with published measurements on 249 pairs, whatever face was measured and with a pair's two barriers related by its measured gap, and were 0.45 eV off for electrons and 0.53 for holes (root mean square), with the largest misses on wide gaps. Their differences between two substrates under one metal beat predicting none, though for electrons only narrowly without the gaps of over 5 eV, but those between two metals on one substrate didn't: they were 0.44 eV off against 0.38, though 70% of those measured at 0.2 eV or more had the right sign. The works were compared with those of 62 pairs, mostly from liquid drops on ceramics or glass and then raised by 28% (the median by which the solid metals' calculated surface energies exceed their liquids' measured surface tensions), and were 0.76 J/m² too high on average, most of all on nitrides, SiC and diamond, and their differences were worse than predicting none (1.04 against 0.54 J/m²). The dipole is unchecked. Where two metals' barriers were calculated to differ by 0.65 eV or more, the measured difference was typically a third of that, so a ranking of metals is the calculation's, and may not hold in real contacts. The 25 electron barriers that were calculated at 0.6 eV or less, with 1.5 eV or more for holes, were 0.5 eV too low on average. About a fifth of the library was added after this comparison: most of its magnets, ordered alloys and semimetals, every crystal of over 24 atoms, and those with Pr, Nd or a noble gas. Eleven electron barriers with those metals, seven of them Cr's, were then 0.77 eV off, or 0.43 without Cr on BN, which was 2.2 eV too low. Three more were stopped unfinished.", "properties": {"electron barrier": {"bar": "missed, with an error in a change of substrate of 0.63 eV, against a bar of 0.40 and 1.31 for predicting no change", "least_change_taken_as_resolved": "0.65 eV"}, "hole barrier": {"bar": "missed, with an error in a change of substrate of 0.80 eV, against a bar of 0.40 and 1.71 for predicting no change", "least_change_taken_as_resolved": "0.8 eV"}}, "failed": {"a barrier's change between two metals on one substrate": "an error of 0.44 eV, against a bar of 0.40 and 0.38 for predicting no change", "work of separation": "an error in a change of 1.04 J/m², against a bar of 0.45 and 0.54 for predicting no change"}}, "known_limit": "Against measurements of liquid metals on crystals with a gap, this method's works of separation did worse than predicting no change. They are those of ideal, clean faces, and can be many times the measured ones, above all on diamond, SiC and nitrides.", "warnings": ["Nothing tests how far the two crystals would react in time, or whether this interface could be grown. Other faces, endings or oxygen contents can give very different values."], "caution": "Some of these results are doubtful; see the notes after them.", "substrate": {"formula": "HfO2", "space_group": "Pbca", "lattice_lengths_A": [5.037, 9.968, 5.214], "face": "(010)", "cells_in_the_ending": 1, "outer_planes_before_relaxing": "O₂, Hf₂ at 0.9 Å, O₂ at 1.8 Å, O₂ at 2.3 Å", "on_the_relaxed_bare_face": "each element's outermost atom lies at a depth of 0.0 Å for O and 1.0 Å for Hf", "hse06_gap_eV": 6.01, "r2scan_rvv10_gap_without_spin_orbit_coupling_eV": 4.88, "spin_orbit_coupling_included": true, "bare_ionisation_energy_eV": 8.65, "bare_electron_affinity_eV": 2.64}, "film": {"formula": "Bi2Ir2O7", "space_group": "Fd-3m", "lattice_lengths_A": [10.308, 10.308, 10.308], "face": "(100)", "cells_in_the_ending": 1, "outer_planes_before_relaxing": "BiIr, O at 0.8 Å, O₅ at 1.3 Å, O at 1.7 Å (the cut goes through a plane of Bi₂Ir₂, and leaves it partly filled, with BiIr)", "on_the_relaxed_bare_face": "each element's outermost atom lies at a depth of 0.0 Å for O, 0.8 Å for Bi and 1.1 Å for Ir", "note": "The lattice lengths are the unstrained crystal's, and the bare levels the strained film's.", "bare_work_function_eV": 4.73}, "fit": "1 cell of Bi₂Ir₂O₇(100) on 2 of HfO₂(010), with [011] along [10-1], in 52.5 Å² and 151 atoms; the film is strained by +1.2% and −2.3% in the plane and +0.7% along its normal", "values": {"electron_barrier_eV": 3.59, "hole_barrier_eV": 2.42, "work_of_separation_J_per_m2": 1.46, "shortest_distance_across_A": 2.02, "interface_dipole_eV": -1.49}, "standard_errors": {}, "definitions": {"electron_barrier_eV": "The substrate's conduction edge less the Fermi level.", "hole_barrier_eV": "The Fermi level less the substrate's valence edge.", "work_of_separation_J_per_m2": "The energy to part the interface into two relaxed slabs, with the film still strained.", "shortest_distance_across_A": "The shortest distance between an atom of the substrate and one of the film.", "interface_dipole_eV": "How far joining raises the film's levels against the substrate's, from where a common vacuum level puts them."}, "search": ["the learned potential PET-MAD, with D3's dispersion, relaxed 32 placings, and has a work of separation of 1.36 J/m² for this one", "HfO₂ ends, before relaxing and in one cell of its face, in O₂, Hf₂ at 0.9 Å, O₂ at 1.8 Å, O₂ at 2.3 Å", "Bi₂Ir₂O₇ ends, before relaxing and in one cell of its face, in BiIr, O at 0.8 Å, O₅ at 1.3 Å, O at 1.7 Å (the cut goes through a plane of Bi₂Ir₂, and leaves it partly filled, with BiIr)"], "other_endings": [], "bonding": "shortest distance across 2.02 Å (O–Hf, the film's atom first); contacts within 1.17 times their covalent radii and 0.7 Å of both atoms' shortest: O–Hf 3.8 per nm² at 2.02–2.17 Å, Ir–O 1.9 per nm² at 2.02 Å, Bi–O 1.9 per nm² at 2.22 Å", "structure": {"cell_A": [[5.037, 5.214, 0.0], [-5.037, 5.214, 0.0], [0.0, 0.0, 48.0]], "symbols": "O O Hf Hf O O O O Hf Hf O O O O Hf Hf O O O O Hf Hf O O O O Hf Hf O O O O Hf Hf O O O O Hf Hf O O O O Hf Hf O O O O Hf Hf O O O O Hf Hf O O O O Hf Hf O O O O Hf Hf O O O O Hf Hf O O O O Hf Hf O O O O Hf Hf O O O O Hf Hf O O Bi Ir O O O O O O O Bi Bi Ir Ir O O O O O O O Bi Bi Ir Ir O O O O O O O Bi Bi Ir Ir O O O O O O O Bi Bi Ir Ir O O O O O O O Bi Ir", "substrate_atoms": 96, "positions_from_the_learned_potential_A": [[-0.46, 9.62, 7.45], [2.06, 3.42, 7.45], [-1.35, 8.16, 8.46], [1.17, 4.88, 8.46], [-2.55, 6.41, 9.27], [-0.03, 1.41, 9.27], [2.56, 3.92, 9.88], [0.04, 9.11, 9.88], [1.27, 2.38, 10.71], [-1.25, 5.45, 10.71], [0.63, 0.66, 11.66], [-1.88, 7.16, 11.66], [3.17, 4.57, 12.47], [0.65, 3.25, 12.47], [-1.23, 8.0, 13.41], [1.29, 5.03, 13.41], [-0.01, 6.46, 14.33], [-2.53, 6.58, 14.33], [0.01, 3.97, 14.8], [2.53, 3.85, 14.8], [1.23, 2.42, 15.71], [-1.29, 5.4, 15.71], [-3.18, 5.86, 16.64], [-0.66, 7.18, 16.64], [4.37, 4.57, 17.46], [1.86, 3.25, 17.46], [-1.29, 8.0, 18.4], [1.23, 5.03, 18.4], [-2.51, 6.46, 19.31], [0.01, 1.36, 19.31], [2.51, 3.97, 19.78], [-0.01, 9.06, 19.78], [1.29, 2.42, 20.69], [-1.23, 5.4, 20.69], [-4.4, 5.87, 21.64], [-1.85, 7.18, 21.62], [3.17, 4.57, 22.45], [0.66, 3.26, 22.47], [-1.21, 8.04, 23.39], [1.31, 5.06, 23.41], [0.01, 6.51, 24.28], [-2.52, 6.53, 24.19], [-0.02, 4.05, 24.77], [2.53, 3.8, 24.85], [1.15, 2.39, 25.5], [-1.37, 5.51, 25.62], [-3.0, 6.24, 26.64], [-0.49, 7.02, 26.64], [-0.46, 4.41, 7.45], [-2.98, 3.42, 7.45], [-1.35, 2.94, 8.46], [-3.86, 4.88, 8.46], [2.49, 6.41, 9.27], [-0.03, 6.62, 9.27], [-2.48, 3.92, 9.88], [0.04, 3.9, 9.88], [1.27, 7.59, 10.71], [3.79, 5.45, 10.71], [0.63, 5.87, 11.66], [3.15, 7.16, 11.66], [-1.86, 4.57, 12.47], [0.65, 8.46, 12.47], [-1.23, 2.79, 13.41], [-3.75, 5.03, 13.41], [-0.01, 1.24, 14.33], [2.51, 6.58, 14.33], [0.01, 9.19, 14.8], [-2.51, 3.85, 14.8], [1.23, 7.64, 15.71], [3.75, 5.4, 15.71], [1.86, 5.86, 16.64], [-0.66, 1.96, 16.64], [-0.66, 4.57, 17.46], [1.86, 8.47, 17.46], [-1.29, 2.79, 18.4], [-3.81, 5.03, 18.4], [2.53, 6.46, 19.31], [0.01, 6.58, 19.31], [-2.53, 3.97, 19.78], [-0.01, 3.85, 19.78], [1.29, 7.64, 20.69], [3.81, 5.4, 20.69], [0.66, 5.86, 21.64], [-1.86, 1.97, 21.62], [-1.9, 4.55, 22.43], [0.64, 8.47, 22.42], [-1.27, 2.83, 23.38], [-3.79, 4.98, 23.39], [-0.0, 1.26, 24.31], [2.53, 6.59, 24.25], [-0.02, 9.2, 24.77], [-2.54, 3.86, 24.81], [1.29, 7.52, 25.77], [3.79, 5.45, 25.86], [1.99, 5.83, 26.58], [-0.64, 2.15, 26.62], [1.43, 8.56, 40.55], [0.94, 3.87, 40.27], [2.24, 2.56, 39.91], [0.03, 9.97, 39.97], [-0.36, 2.83, 39.49], [-0.06, 7.25, 39.44], [-2.3, 4.85, 39.46], [1.9, 5.21, 39.48], [2.3, 7.67, 38.79], [-3.87, 6.18, 38.5], [-1.29, 8.84, 38.45], [1.1, 6.32, 38.08], [-1.43, 3.68, 38.07], [-0.12, 4.96, 37.3], [-2.64, 7.52, 37.09], [-2.67, 4.54, 36.83], [2.33, 5.47, 36.79], [-0.6, 2.42, 36.79], [0.27, 7.6, 36.83], [-0.14, 10.2, 36.37], [1.15, 3.66, 35.67], [-1.45, 6.31, 35.59], [1.1, 8.9, 35.56], [3.65, 6.27, 35.56], [2.39, 7.57, 34.74], [-0.13, 4.96, 34.28], [-0.13, 8.03, 34.28], [-0.13, 1.91, 34.28], [2.84, 4.97, 34.28], [-3.1, 4.97, 34.28], [-2.65, 7.57, 33.83], [1.14, 6.29, 32.91], [-1.43, 3.66, 32.96], [-3.95, 6.27, 32.98], [-1.4, 8.86, 33.04], [4.74, 5.07, 32.13], [2.33, 7.45, 30.95], [2.18, 4.36, 32.0], [-2.65, 5.34, 31.78], [-0.65, 7.5, 31.82], [0.2, 2.41, 31.72], [-0.04, 5.03, 31.34], [1.14, 8.87, 29.76], [3.91, 6.17, 30.16], [1.21, 3.69, 30.52], [-1.41, 6.23, 30.55], [-2.86, 7.31, 29.89], [-0.54, 9.84, 27.55], [0.32, 3.48, 28.88], [-0.33, 7.27, 29.24], [-1.99, 4.82, 29.26], [2.53, 4.71, 29.51], [1.94, 8.42, 27.63], [-1.86, 8.19, 27.96], [-1.25, 3.5, 27.98]], "relaxed_positions_A": [[-0.46, 9.62, 7.45], [2.06, 3.42, 7.45], [-1.35, 8.16, 8.46], [1.17, 4.88, 8.46], [-2.55, 6.41, 9.27], [-0.03, 1.41, 9.27], [2.56, 3.92, 9.88], [0.04, 9.11, 9.88], [1.27, 2.38, 10.71], [-1.25, 5.45, 10.71], [0.63, 0.66, 11.66], [-1.88, 7.16, 11.66], [3.17, 4.57, 12.47], [0.65, 3.25, 12.47], [-1.23, 8.0, 13.41], [1.29, 5.03, 13.41], [-0.01, 6.46, 14.33], [-2.53, 6.58, 14.33], [0.01, 3.97, 14.8], [2.53, 3.85, 14.8], [1.23, 2.42, 15.71], [-1.29, 5.4, 15.71], [-3.18, 5.86, 16.64], [-0.66, 7.18, 16.64], [4.37, 4.57, 17.46], [1.86, 3.25, 17.46], [-1.29, 8.0, 18.4], [1.23, 5.03, 18.4], [-2.51, 6.46, 19.31], [0.01, 1.36, 19.31], [2.51, 3.97, 19.78], [-0.01, 9.06, 19.78], [1.29, 2.42, 20.69], [-1.23, 5.4, 20.69], [-4.39, 5.87, 21.64], [-1.84, 7.19, 21.61], [3.19, 4.58, 22.46], [0.68, 3.25, 22.48], [-1.21, 8.04, 23.38], [1.32, 5.07, 23.4], [0.01, 6.51, 24.26], [-2.52, 6.54, 24.18], [-0.01, 4.05, 24.77], [2.55, 3.81, 24.85], [1.16, 2.4, 25.5], [-1.36, 5.52, 25.59], [-3.01, 6.22, 26.63], [-0.52, 7.04, 26.61], [-0.46, 4.41, 7.45], [-2.98, 3.42, 7.45], [-1.35, 2.94, 8.46], [-3.86, 4.88, 8.46], [2.49, 6.41, 9.27], [-0.03, 6.62, 9.27], [-2.48, 3.92, 9.88], [0.04, 3.9, 9.88], [1.27, 7.59, 10.71], [3.79, 5.45, 10.71], [0.63, 5.87, 11.66], [3.15, 7.16, 11.66], [-1.86, 4.57, 12.47], [0.65, 8.46, 12.47], [-1.23, 2.79, 13.41], [-3.75, 5.03, 13.41], [-0.01, 1.24, 14.33], [2.51, 6.58, 14.33], [0.01, 9.19, 14.8], [-2.51, 3.85, 14.8], [1.23, 7.64, 15.71], [3.75, 5.4, 15.71], [1.86, 5.86, 16.64], [-0.66, 1.96, 16.64], [-0.66, 4.57, 17.46], [1.86, 8.47, 17.46], [-1.29, 2.79, 18.4], [-3.81, 5.03, 18.4], [2.53, 6.46, 19.31], [0.01, 6.58, 19.31], [-2.53, 3.97, 19.78], [-0.01, 3.85, 19.78], [1.29, 7.64, 20.69], [3.81, 5.4, 20.69], [0.67, 5.85, 21.64], [-1.85, 1.97, 21.62], [-1.89, 4.56, 22.44], [0.65, 8.47, 22.43], [-1.26, 2.82, 23.37], [-3.79, 4.99, 23.38], [-0.01, 1.27, 24.31], [2.54, 6.59, 24.25], [-0.0, 9.21, 24.77], [-2.54, 3.86, 24.82], [1.29, 7.53, 25.77], [3.8, 5.46, 25.87], [1.99, 5.84, 26.57], [-0.62, 2.15, 26.63], [1.43, 8.54, 40.53], [0.94, 3.85, 40.25], [2.25, 2.54, 39.88], [0.03, 9.95, 39.94], [-0.36, 2.81, 39.46], [-0.05, 7.23, 39.42], [-2.3, 4.83, 39.43], [1.91, 5.2, 39.45], [2.3, 7.65, 38.77], [-3.86, 6.16, 38.47], [-1.29, 8.82, 38.42], [1.1, 6.3, 38.06], [-1.43, 3.66, 38.05], [-0.12, 4.94, 37.28], [-2.63, 7.5, 37.07], [-2.67, 4.53, 36.81], [2.33, 5.45, 36.77], [-0.59, 2.4, 36.76], [0.27, 7.58, 36.81], [-0.13, 10.18, 36.34], [1.15, 3.64, 35.65], [-1.45, 6.29, 35.57], [1.1, 8.88, 35.53], [3.66, 6.25, 35.54], [2.39, 7.55, 34.71], [-0.13, 4.95, 34.26], [-0.13, 8.01, 34.26], [-0.13, 1.89, 34.26], [2.84, 4.95, 34.26], [-3.1, 4.95, 34.26], [-2.65, 7.56, 33.8], [1.17, 6.26, 32.86], [-1.44, 3.65, 32.93], [-3.95, 6.25, 32.97], [-1.4, 8.85, 33.02], [4.75, 5.05, 32.13], [2.31, 7.43, 30.95], [2.22, 4.4, 31.95], [-2.64, 5.33, 31.78], [-0.65, 7.5, 31.78], [0.21, 2.38, 31.71], [-0.03, 5.01, 31.3], [1.09, 8.81, 29.7], [3.85, 6.11, 30.12], [1.2, 3.63, 30.53], [-1.4, 6.21, 30.54], [-2.82, 7.29, 29.86], [-0.56, 9.82, 27.57], [0.37, 3.3, 28.83], [-0.33, 7.2, 29.19], [-1.93, 4.72, 29.33], [2.43, 4.72, 29.45], [1.95, 8.38, 27.65], [-1.89, 8.16, 27.95], [-1.24, 3.48, 28.02]], "largest_force_eV_per_A": 0.076}, "notes_on_the_results": {"warnings": ["The joined cell has rearranged, moving an atom of O in Bi₂Ir₂O₇ by 1.6 Å, and another search could end elsewhere.", "Alone, the slab of Bi₂Ir₂O₇ has rearranged, moving an atom of O by 1.5 Å, much as in the joined cell. Its bare levels are that slab's, and the work is measured against it."]}, "run_times": ["structure search with the learned potential PET-MAD and D3 (151 atoms): 561 s on 16 vCPUs (AMD EPYC).", "r²SCAN+rVV10 potentials and edges of a bulk crystal in our DFT code (24 atoms): 12 s on 16 vCPUs (Intel Xeon).", "HSE06 band edges of a bulk crystal in our DFT code (24 atoms): 25 s on 60 vCPUs (AMD EPYC).", "r²SCAN+rVV10 relaxation of a slab in our DFT code, 4 runs (55 to 151 atoms): 71 to 360 s each on 16 vCPUs (AMD EPYC).", "r²SCAN+rVV10 single point of a slab in our DFT code (151 atoms): 367 s on 60 vCPUs (Intel Xeon).", "r²SCAN+rVV10 single point of a slab in our DFT code, 2 runs (55 to 96 atoms): 78 to 229 s each on 16 vCPUs (AMD EPYC)."]}